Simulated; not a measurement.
{"property": "how strain changes a point defect's energies", "host": "crystalline InGaZnO4 with Ga and Zn ordered", "formula": "InGaZnO4", "defect": "Hf on a site of In paired with an interstitial O", "symbol": "Hf_In–O_i", "method": "Plane-wave PAW DFT, in a supercell of 168 sites with one k-point away from Γ, Gaussian smearing of 0.01 eV and no symmetry, at 0 K and without vibrations, dispersion or spin–orbit coupling. Each charge starts from its own lowest site, structure and spin, which a search of many sites, rebonded shapes and random moves had found in r²SCAN and HSE06, without strain and with an older build. HSE06 relaxed the atoms to 0.005 eV/Å without strain, and to 0.01 at each strain of the series. DD-r²SCAN and r²SCAN each moved the atoms again, without strain. Each method has its own lattice and elastic constants, and its cutoff's middle is 510 eV in HSE06, 570 eV in DD-r²SCAN and 570 eV in r²SCAN. DD-r²SCAN is a dielectric-dependent global hybrid on r²SCAN, whose 24.7% of exact exchange is the inverse of r²SCAN's optical permittivity. Each relaxed cell was searched for lower electronic states, with an open shell's net spin held. A strained one starts from the unstrained structure and magnetic order, so another form may come lower under strain. Dipoles come from the stress less the perfect supercell's, averaged over the defect's own symmetry. Charged formation energies have Kumagai and Oba's correction, with r²SCAN's static permittivity and its slope in the strain. Their dipoles take the band edge's own slope, in place of the program's estimated offset.", "known_error": "Against measurements, and as a share of their mean size, HSE06 missed the volumes of 12 dopants in Si, Ge, GaAs and diamond by 20% on average, the pressure shifts of 16 levels in Si, Ge, GaAs and InP by 19%, and the traceless dipoles of 6 defects in Si and diamond by 26%, with every clear sign right. Most of those levels' shifts are largely the band's own. No other host was checked, and so no oxide or nitride.", "definitions": "Strain and stress are positive in tension. The conventional cell's a lies along x and its b in the plane of x and y, and tensors are listed as xx, yy, zz, yz, xz and xy. The elastic dipole is minus the formation energy's slope in the strain, with the atoms' chemical potentials fixed. The relaxation volume is that energy's slope in the pressure, where 1 Å³ is 6.24 meV/GPa. It's the crystal's change of volume at a fixed number of sites. An atom's listed neighbours are only its nearest, and may leave out bonds that are over about a tenth longer. A charged defect's values depend on where its electrons go, and have the Fermi level tied to the valence band's top unless they name the conduction band. Where a strain splits either edge, dipoles and slopes take its mean, while the series takes the highest valence state and the lowest conduction one. Under biaxial strain the crystal is a film on the named plane with a free face, and under uniaxial stress a bar along the named direction with free sides, both by linear elasticity. The values hold only for the printed form and its copies under the host's symmetry. Any form on an unlike site or along an unlike bond wasn't strained, though it can lie close in energy and have slopes of the other sign.", "notes": ["All the methods share a supercell and k-point that needn't have the host's symmetry. Where an unpaired electron has nearly equal orbitals to choose from, that can pick one or turn the dipole.", "At a biaxial strain of +2% in HSE06, the charge +2 may have changed its form, as an atom moved 0.47 Å and its energy is 34 meV lower than the stresses account for."], "host_crystal": {"space_group": "P2/m", "a_b_c_Å": {"HSE06": [5.751, 3.292, 8.862], "DD-r²SCAN": [5.718, 3.272, 8.774], "r²SCAN": [5.758, 3.296, 8.828]}, "β_in_HSE06_degrees": 103.1, "volume_per_atom_Å3": {"HSE06": 11.67, "DD-r²SCAN": 11.42, "r²SCAN": 11.65}, "bulk_modulus_GPa": {"HSE06": 171, "DD-r²SCAN": 189, "r²SCAN": 176}, "elastic_constants_in_HSE06_GPa": {"C11": 278, "C12": 146, "C13": 133, "C15": 8, "C22": 283, "C23": 132, "C25": -10, "C33": 206, "C35": 2, "C44": 73, "C46": -11, "C55": 71, "C66": 66}, "band_gap_eV": {"HSE06": 3.03, "DD-r²SCAN": 4.2, "r²SCAN": 1.79}, "gap_under_pressure_meV_per_GPa": {"HSE06": 23.1, "DD-r²SCAN": 23.0, "r²SCAN": 19.7}, "dipole_to_add_per_unit_charge_for_the_conduction_band_in_HSE06_eV": [6.1, 8.3, 1.0, 0.0, 0.0, 0.0]}, "states": [{"charge": 2, "net_spin_μB": 1, "structure_in_HSE06": {"point_group_within_0.04_Å": "m", "in_words": "One Hf has 7 O at 2.05 to 2.31 Å, and lies 0.53 Å from a site of In, which in the perfect crystal has 6 neighbours at a mean 2.19 Å. One O has 1 O at 1.30 Å and 1 Hf at 2.31 Å, and lies 0.74 Å from a site of O, which in the perfect crystal has 4 neighbours at a mean 2.15 Å. One O has 1 O at 1.30 Å and 2 In at 2.26 to 2.27 Å, and lies 0.57 Å from a site of O, which in the perfect crystal has 4 neighbours at a mean 2.15 Å. The host's other largest moves are O by 0.63 Å, Ga by 0.40 Å, In by 0.33 Å and In by 0.32 Å. The largest moments, in μB, are 0.50 on O and 0.37 on O.", "nearest_atoms_Å": ["Hf -1.36 0.01 1.14", "O 0.04 -0.01 -0.69", "O 1.32 0.00 -0.43", "O -3.31 0.01 1.77", "O -0.15 1.61 1.62", "O -0.14 -1.60 1.62", "O -2.12 -1.50 -0.23", "O -2.12 1.51 -0.23", "Ga 0.70 0.01 -2.83", "O -1.33 0.00 3.39", "In 1.83 1.75 0.90", "In 1.84 -1.76 0.91"]}, "Bader_charges_and_volumes_in_HSE06": "Hf +2.75 e and 9.8 Å³; O -0.38 e and 10.3 Å³; O -0.45 e and 9.9 Å³; the perfect host's Ga +1.99 e and 8.0 Å³; the perfect host's In +1.98 e and 11.6 Å³; the perfect host's O -1.33 e and 13.1 Å³; the perfect host's Zn +1.35 e and 9.8 Å³", "elastic_dipole_eV": {"HSE06": [13.6, 3.7, 24.6, 0.0, 5.2, 0.0], "DD-r²SCAN": [14.5, 4.3, 25.8, 0.0, 5.3, 0.0], "r²SCAN": [13.6, 4.1, 24.3, 0.0, 4.7, 0.0]}, "relaxation_volume_Å3": {"HSE06": 15.9, "DD-r²SCAN": 14.8, "r²SCAN": 14.7}, "relaxation_volume_with_the_Fermi_level_at_the_conduction_band_Å3": {"HSE06": 23.3, "DD-r²SCAN": 22.2, "r²SCAN": 21.0}, "slopes_of_the_formation_energy": {"meV_per_%_of_biaxial_strain": {"(0 0 1)": {"HSE06": 140, "DD-r²SCAN": 126, "r²SCAN": 118}}, "meV_per_%_of_strain_under_uniaxial_stress": {"[1 0 0]": {"HSE06": -8, "DD-r²SCAN": -18, "r²SCAN": -15}}}}, {"charge": 1, "net_spin_μB": 0, "structure_in_HSE06": {"point_group_within_0.1_Å": "m", "in_words": "One Hf has 6 O at 2.07 to 2.20 Å and 1 O at 2.38 Å, and lies 0.39 Å from a site of In, which in the perfect crystal has 6 neighbours at a mean 2.19 Å. One O has 1 O at 1.42 Å, 1 Ga at 1.99 Å and 1 Hf at 2.20 Å, and lies 0.79 Å from a site of O, which in the perfect crystal has 4 neighbours at a mean 2.15 Å. One O has 1 O at 1.42 Å and 2 In at 2.10 to 2.11 Å, and lies 0.63 Å from a site of O, which in the perfect crystal has 4 neighbours at a mean 2.15 Å. The host's other largest moves are O by 0.64 Å.", "nearest_atoms_Å": ["Hf -1.31 0.00 1.03", "O -0.01 0.00 -0.74", "O 1.33 0.00 -0.27", "Ga 0.61 0.00 -2.63", "O -3.27 0.01 1.75", "O -0.18 -1.63 1.62", "O -0.19 1.64 1.63", "In 1.80 -1.74 0.83", "In 1.79 1.73 0.83", "O -2.18 -1.55 -0.24", "O -2.18 1.55 -0.24", "O -1.33 0.00 3.41"]}, "Bader_charges_and_volumes_in_HSE06": "Hf +2.77 e and 9.8 Å³; O -0.72 e and 10.8 Å³; O -0.71 e and 10.2 Å³", "elastic_dipole_eV": {"HSE06": [12.7, 4.5, 13.5, 0.0, 6.5, 0.0], "DD-r²SCAN": [13.6, 5.0, 14.6, 0.0, 6.7, 0.0], "r²SCAN": [12.7, 4.5, 14.0, 0.0, 6.1, 0.0]}, "relaxation_volume_Å3": {"HSE06": 10.4, "DD-r²SCAN": 10.1, "r²SCAN": 10.1}, "relaxation_volume_with_the_Fermi_level_at_the_conduction_band_Å3": {"HSE06": 14.1, "DD-r²SCAN": 13.8, "r²SCAN": 13.3}, "slopes_of_the_formation_energy": {"meV_per_%_of_biaxial_strain": {"(0 0 1)": {"HSE06": -4, "DD-r²SCAN": -12, "r²SCAN": -3}}, "meV_per_%_of_strain_under_uniaxial_stress": {"[1 0 0]": {"HSE06": -44, "DD-r²SCAN": -51, "r²SCAN": -45}}}}, {"charge": -1, "net_spin_μB": 0, "structure_in_HSE06": {"point_group_within_0.1_Å": "m", "in_words": "One Hf has 7 O at 2.04 to 2.27 Å, and lies 0.33 Å from a site of In, which in the perfect crystal has 6 neighbours at a mean 2.19 Å. One O lies between the sites, with 1 Zn at 2.01 Å, 1 In at 2.04 Å, 1 Hf at 2.04 Å and 1 O at 2.39 Å. One O lies between the sites, with 1 Zn at 2.04 Å, 1 Hf at 2.04 Å, 1 In at 2.05 Å and 1 O at 2.39 Å. A site of O, which in the perfect crystal has 4 neighbours at a mean 2.12 Å, is empty, with 1 Hf at 1.90 Å, 1 Zn at 1.90 Å and 2 In at 2.25 Å from its middle. The host's other largest moves are O by 0.31 Å and O by 0.30 Å.", "nearest_atoms_Å": ["Hf -1.08 -0.01 0.71", "O 0.22 -1.19 -0.34", "O 0.18 1.20 -0.34", "Zn 0.69 -0.01 -1.90", "In 1.65 1.78 0.97", "In 1.66 -1.79 0.98", "O -2.32 1.59 -0.16", "O -2.30 -1.62 -0.15", "O -0.34 -1.58 2.13", "O -0.34 1.55 2.12", "O -2.99 -0.01 1.94", "O 0.70 3.59 0.03", "O 0.69 -3.60 0.04"]}, "Bader_charges_and_volumes_in_HSE06": "Hf +2.74 e and 9.9 Å³; O -1.31 e and 11.1 Å³; O -1.31 e and 11.0 Å³", "elastic_dipole_eV": {"HSE06": [4.6, 11.5, -1.1, 0.0, -1.2, 0.0], "DD-r²SCAN": [4.8, 11.9, -1.1, 0.0, -1.2, 0.0], "r²SCAN": [3.8, 10.1, -1.9, 0.0, -0.9, 0.0]}, "relaxation_volume_Å3": {"HSE06": 3.1, "DD-r²SCAN": 3.2, "r²SCAN": 2.5}, "relaxation_volume_with_the_Fermi_level_at_the_conduction_band_Å3": {"HSE06": -0.6, "DD-r²SCAN": -0.5, "r²SCAN": -0.6}, "slopes_of_the_formation_energy": {"meV_per_%_of_biaxial_strain": {"(0 0 1)": {"HSE06": -174, "DD-r²SCAN": -180, "r²SCAN": -162}}, "meV_per_%_of_strain_under_uniaxial_stress": {"[1 0 0]": {"HSE06": -16, "DD-r²SCAN": -13, "r²SCAN": -13}}}}], "levels": [{"transition": "(+2/+1)", "notes": ["In r²SCAN it lies outside the gap."], "above_the_valence_band_eV": {"HSE06": 0.57, "DD-r²SCAN": 1.0, "r²SCAN": -0.36}, "growth_of_its_distance_from_the_valence_band_meV_per_GPa": {"HSE06": -34, "DD-r²SCAN": -30, "r²SCAN": -28}, "growth_of_its_distance_from_the_conduction_band_meV_per_GPa": {"HSE06": 57, "DD-r²SCAN": 53, "r²SCAN": 48}}, {"transition": "(+1/-1)", "notes": ["These charges' lowest forms are different centres, on unlike sites. So this level and its shifts hold only if the defect can move from one to the other."], "above_the_valence_band_eV": {"HSE06": 2.51, "DD-r²SCAN": 2.98, "r²SCAN": 1.42}, "growth_of_its_distance_from_the_valence_band_meV_per_GPa": {"HSE06": -23, "DD-r²SCAN": -22, "r²SCAN": -24}, "growth_of_its_distance_from_the_conduction_band_meV_per_GPa": {"HSE06": 46, "DD-r²SCAN": 45, "r²SCAN": 44}}], "agreement_of_the_methods": "Each of the defect's volumes and slopes has 3 methods. Of the 15 that aren't close to zero, they agree on every sign, and their range is a median 13% of the largest size. They agree on the order of the charges' volumes.", "series_in_HSE06": {"hydrostatic_pressure": {"volume_change_%": [-1.5, 0.0, 1.5], "pressure_GPa": [2.68, 0.0, -2.45], "band_gap_eV": [3.092, 3.032, 2.974], "charge_+2": {"change_in_formation_energy_meV": [259, 0, -253], "the_same_at_the_conduction_band_meV": [378, 0, -370], "mean_distance_from_Hf_to_its_6_nearest_O_Å": [2.124, 2.131, 2.139], "mean_distance_from_O_to_its_1_nearest_O_Å": [1.303, 1.303, 1.304]}, "charge_+1": {"change_in_formation_energy_meV": [170, 0, -164], "the_same_at_the_conduction_band_meV": [230, 0, -222], "mean_distance_from_Hf_to_its_6_nearest_O_Å": [2.127, 2.134, 2.14], "mean_distance_from_O_to_its_1_nearest_O_Å": [1.419, 1.42, 1.421]}, "charge_-1": {"change_in_formation_energy_meV": [48, 0, -49], "mean_distance_from_Hf_to_its_7_nearest_O_Å": [2.168, 2.175, 2.183], "mean_distance_from_O_to_its_1_nearest_Zn_Å": [2.019, 2.026, 2.029]}, "(+2/+1)_above_the_valence_band_eV": [0.48, 0.569, 0.658], "(+1/-1)_between_different_centres_above_the_valence_band_eV": [2.446, 2.508, 2.565]}, "biaxial_strain_on_(0 0 1)": {"strain_%": [-2.0, -1.0, 0.0, 1.0, 2.0], "stress_GPa": [-5.47, -2.64, 0.0, 2.47, 4.77], "volume_change_per_unit_strain": 0.71, "band_gap_eV": [3.303, 3.166, 3.032, 2.904, 2.783], "rise_of_the_valence_top_beyond_its_mean_slope_meV": [0, 0, 0, -1, -5], "charge_+2": {"change_in_formation_energy_meV": [-290, -146, 0, 145, 242], "the_same_at_the_conduction_band_meV": [251, 121, 0, -112, -257], "mean_distance_from_Hf_to_its_6_nearest_O_Å": [2.126, 2.129, 2.131, 2.134, 2.142], "mean_distance_from_O_to_its_1_nearest_O_Å": [1.304, 1.304, 1.303, 1.303, 1.308]}, "charge_+1": {"change_in_formation_energy_meV": [34, 8, 0, 3, 13], "the_same_at_the_conduction_band_meV": [304, 142, 0, -126, -237], "mean_distance_from_Hf_to_its_6_nearest_O_Å": [2.118, 2.126, 2.134, 2.141, 2.149], "mean_distance_from_O_to_its_1_nearest_O_Å": [1.419, 1.419, 1.42, 1.42, 1.419]}, "charge_-1": {"change_in_formation_energy_meV": [335, 172, 0, -173, -346], "mean_distance_from_Hf_to_its_7_nearest_O_Å": [2.159, 2.167, 2.175, 2.184, 2.192], "mean_distance_from_O_to_its_1_nearest_Zn_Å": [2.026, 2.025, 2.026, 2.024, 2.02]}, "(+2/+1)_above_the_valence_band_eV": [0.893, 0.723, 0.569, 0.427, 0.34], "(+1/-1)_between_different_centres_above_the_valence_band_eV": [2.658, 2.589, 2.508, 2.42, 2.328]}, "uniaxial_stress_along_[1 0 0]": {"strain_%": [-1.0, 0.0, 1.0], "stress_GPa": [-1.73, 0.0, 1.7], "volume_change_per_unit_strain": 0.24, "band_gap_eV": [3.063, 3.032, 3.002], "charge_+2": {"change_in_formation_energy_meV": [5, 0, -6], "the_same_at_the_conduction_band_meV": [66, 0, -67], "mean_distance_from_Hf_to_its_6_nearest_O_Å": [2.132, 2.131, 2.131], "mean_distance_from_O_to_its_1_nearest_O_Å": [1.303, 1.303, 1.303]}, "charge_+1": {"change_in_formation_energy_meV": [45, 0, -43], "the_same_at_the_conduction_band_meV": [75, 0, -73], "mean_distance_from_Hf_to_its_6_nearest_O_Å": [2.131, 2.134, 2.137], "mean_distance_from_O_to_its_1_nearest_O_Å": [1.419, 1.42, 1.42]}, "charge_-1": {"change_in_formation_energy_meV": [19, 0, -16], "mean_distance_from_Hf_to_its_7_nearest_O_Å": [2.174, 2.175, 2.177], "mean_distance_from_O_to_its_1_nearest_Zn_Å": [2.024, 2.026, 2.026]}, "(+2/+1)_above_the_valence_band_eV": [0.609, 0.569, 0.532], "(+1/-1)_between_different_centres_above_the_valence_band_eV": [2.494, 2.508, 2.521]}}, "run_times": ["HSE06 relaxation and search for lower states of the perfect supercell, in the DFT code (168 atoms): 39 s on one H100.", "HSE06 relaxation and search for lower states, in the DFT code, 4 runs (169 atoms): 31 to 44 s each on one H200.", "HSE06 relaxations and searches for lower states under strain of the perfect supercell, in the DFT code, 3 runs (168 atoms): 62 to 110 s each on one H200.", "HSE06 relaxations and searches for lower states under strain, in the DFT code, 3 runs (169 atoms): 200 to 272 s each on one H200.", "DD-r²SCAN relaxation and search for lower states of the perfect supercell, in the DFT code (168 atoms): 48 s on one H200.", "DD-r²SCAN relaxation and search for lower states, in the DFT code, 3 runs (169 atoms): 46 to 64 s each on one H200.", "r²SCAN relaxation and search for lower states of the perfect supercell, in the DFT code (168 atoms): 88 s on 16 vCPUs (AMD EPYC).", "r²SCAN relaxation and search for lower states, in the DFT code, 3 runs (169 atoms): 124 to 450 s each on 16 vCPUs (AMD EPYC, Intel Xeon)."]}